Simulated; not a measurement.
{"formula": "Sc2Ir5Ge", "space_group": "Pbam", "property": "plasma frequency and Fermi velocity", "method": {"name": "r²SCAN", "program": "The DFT code and BoltzTraP2 26.3.1", "known_error": "In our tests on 28 metals, its plasma frequencies missed the measured ones by 13% in the median and were mostly too high, most of all in the magnets Fe and FeSn, at 1.7 and 2.6 times the measured."}, "notes": ["BoltzTraP2 interpolated the bands from 392 irreducible k-points. The sums over the Fermi surface are at 300 K, without spin–orbit coupling. The plasma frequency is Drude's, unscreened. All electrons are taken to have one mean free path λ, which isn't calculated. Correlations that make electrons heavier are left out."], "values": {"plasma_frequency_eV": 2.83, "rms_fermi_velocity_1e5_m_per_s": 4.41, "resistivity_times_mean_free_path_1e-16_ohm_m2": 28.1, "lowest_plasma_frequency_eV": 2.18, "highest_plasma_frequency_eV": 3.57, "resistivity_times_mean_free_path_along_best_axis_1e-16_ohm_m2": 17.7, "resistivity_times_mean_free_path_along_worst_axis_1e-16_ohm_m2": 46.1}, "structure": {"cell": {"a": 5.474, "b": 10.911, "c": 4.029}, "sites": [["Sc", "4g", 0.1933, 0.1384, 0], ["Ir", "2b", 0, 0, 0.5], ["Ir", "4g", 0.1941, 0.3897, 0], ["Ir", "4h", 0.0559, 0.7545, 0.5], ["Ge", "2d", 0, 0.5, 0.5]], "relaxed_in": "r²SCAN", "starting_structure": "a guess, made by putting other elements into another crystal's structure, and relaxing or resizing it with learned potentials"}, "ground_state": {"method": "r²SCAN", "program": "dft", "energy_above_hull_meV_per_atom": 0, "magnetic_order": "none"}, "notes_on_the_results": {"notes": ["The plasma frequency is 3.57 eV along c, 2.55 along a and 2.18 along b, with a root mean square of 2.83. On their own k-mesh, these sums have 0.24 states per eV and atom at the Fermi level.", "The resistivity times λ is 17.7 × 10⁻¹⁶ Ω m² along c, 35.1 along a and 46.1 along b, with a harmonic mean of 28.1."]}, "run_times": {"this_property": ["r²SCAN single point with band energies, 5 runs (16 atoms, 180 k-points): from 11 s (bands at 64 k-points) to 35 s (bands at 320 k-points) on 16 vCPUs (AMD EPYC), summing to 2.1 min.", "BoltzTraP2, band interpolation and Boltzmann transport, 3 runs (16 atoms): from 3 s (9 bands, 64 irreducible k-points) to 3 s (10 bands, 392 irreducible k-points) on 4 vCPUs (Intel Xeon), summing to 9 s.", "Together these used 34 vCPU-minutes."]}}